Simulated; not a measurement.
{"property": "wetting of a surface by a metal: the energies of its first pseudomorphic layers", "metal": "Pd", "substrate": "bare TiN(100)", "series": ["Whole layers on bare TiN(100), by the metal", "Whole layers of Pd, by the substrate"], "slab": "The slab was cut from the bulk crystal, with 8 atomic layers. The lowest 2 are held at the bulk's places. Its cell has 16 atoms. ", "method": "Plane-wave PAW DFT, with a dipole correction, a 16×16 k-mesh shifted off Γ and 0.15 eV of Gaussian smearing, from which the energies are extrapolated to none. r²SCAN+rVV10 (cutoff 510 eV) chose the structures. PBEsol (510 eV), rev-vdW-DF2 (510 eV) and RPBE (510 eV) relaxed those again wherever they give a value, with no wider search. All are on r²SCAN+rVV10's lattice. In the DFT code each final energy had a search for lower electronic states with collinear spins, which doesn't try every magnetic order. There is no spin–orbit, zero-point or thermal term, and no vibrations were calculated. The free atom is in each method's lowest state, which needn't be the real atom's.", "search": "Each layer has one atom in the face's smallest cell. It was relaxed from several symmetric places on each of the lowest stacks so far. Each method then relaxed the best again from a shifted start with no symmetry, while the other places may be saddles. The face's smallest cell allows nothing with a longer period, such as a slightly denser or looser layer, a dislocation, a ripple, or an alloy or antiferromagnetic order within a layer, any of which could lie lower. The clean face is unreconstructed too, which favours wetting where the real one reconstructs.", "definitions": "A layer's energy is the best stack's with it less the best without it, for each atom, over the unstrained bulk metal. If the first is negative, a whole layer is lower than large islands on this bare surface, so the metal wets it in equilibrium. If it's positive, this pseudomorphic layer alone doesn't wet.", "known_errors": "This method missed our own mark against measurements. In r²SCAN+rVV10 the first layer's sign gave the observed growth in 29 of 35 pairs, and wrongly said 'wets' in 1 and 'does not wet' in 5, while guessing that metals alone are wetted gets 29. Most of the latter misses are cobalt's. Real growth needn't be in equilibrium, and no nitride or carbide was among those pairs. On twelve of their own faces, metals' layers, which should be zero, were within 0.04 eV of it (about 1% of their cohesive energies). The smallest cell can hold a layer that isn't stable. ", "doubts": ["Bulk Pd is magnetic in r²SCAN+rVV10 and RPBE, which the real metal isn't."], "layers'_energies_over_the_bulk_metal_eV": {"layer 1": {"r²SCAN+rVV10": 0.75, "PBEsol": 0.75, "rev-vdW-DF2": 0.65, "RPBE": 0.62}, "layer 2": {"r²SCAN+rVV10": -0.11, "PBEsol": -0.1, "rev-vdW-DF2": -0.12, "RPBE": -0.17}, "layer 3": {"r²SCAN+rVV10": 0.15, "PBEsol": 0.14, "rev-vdW-DF2": 0.13, "RPBE": 0.11}}, "agreement_on_the_sign": {"layer 1": "all 4 methods agree", "layer 2": "all 4 methods agree", "layer 3": "all 4 methods agree"}, "first_layer's_change_of_the_surface_energy_J_per_m2": {"r²SCAN+rVV10": 1.35, "PBEsol": 1.35, "rev-vdW-DF2": 1.17, "RPBE": 1.11}, "first_layer's_binding_against_free_atoms_eV": {"r²SCAN+rVV10": 3.69, "PBEsol": 3.69, "rev-vdW-DF2": 3.37, "RPBE": 2.47}, "free_atom's_unpaired_electrons": {"r²SCAN+rVV10": 0.0, "PBEsol": 0.0, "rev-vdW-DF2": 0.0, "RPBE": 0.0}, "bulk_metal_cohesive_energy_eV": {"r²SCAN+rVV10": 4.44, "PBEsol": 4.44, "rev-vdW-DF2": 4.02, "RPBE": 3.09}, "in_r²SCAN+rVV10": {"surface_cell_ang": [[2.485, -1.657], [1.657, 2.485]], "bulk_metal": "fcc, with a = 3.890 Å", "principal_strains_of_the_layers_percent": {"against its own fcc (100)": [8.6, 8.6], "against bcc (100) at the same volume per atom": [-3.3, -3.3]}, "clean_slab": {"work_function_eV": 2.85}, "with 1 layer": {"neighbours_beneath_from_the_first_layer_up": ["1 N at 2.07 Å, and straight above N at a depth of 2.07 Å"], "top_layer's_other_places_over_this_one_eV": {"1 Ti at 2.32 Å, and straight above Ti at a depth of 2.32 Å": 0.08, "2 Ti at 2.63 Å and 2 N at 2.77 Å": 0.16}, "bader_charges_from_the_first_layer_up_e": [-0.19], "Hirshfeld_moments_from_the_first_layer_up_muB": [0.0], "top_layer's_d_band_centre_within_-10_to_8_eV_of_the_Fermi_level_eV": -2.11, "work_function_eV": 4.78, "atoms_ang": ["Ti 0.000 0.000 2.000", "N 2.071 0.414 2.000", "N 0.000 0.000 4.112", "Ti 2.071 0.414 4.112", "Ti 0.000 0.000 6.244", "N 2.071 0.414 6.226", "N 0.000 0.000 8.341", "Ti 2.071 0.415 8.346", "Ti -0.001 0.000 10.450", "N 2.070 0.415 10.463", "N -0.001 0.001 12.561", "Ti 2.070 0.415 12.573", "Ti -0.002 0.001 14.643", "N 2.070 0.415 14.730", "Ti 2.069 0.416 16.808", "N -0.002 0.001 16.750", "Pd -0.005 0.003 18.820"]}, "with 2 layers": {"neighbours_beneath_from_the_first_layer_up": ["1 N at 2.07 Å, and straight above N at a depth of 2.07 Å", "4 Pd at 2.75 Å, and straight above Ti at a depth of 3.71 Å"], "bader_charges_from_the_first_layer_up_e": [-0.14, -0.08], "Hirshfeld_moments_from_the_first_layer_up_muB": [0.0, 0.0], "top_layer's_d_band_centre_within_-10_to_8_eV_of_the_Fermi_level_eV": -1.36, "work_function_eV": 5.15, "atoms_ang": ["Ti 0.000 0.000 2.000", "N 2.071 0.414 2.000", "N 0.000 0.000 4.112", "Ti 2.071 0.414 4.112", "Ti 0.001 -0.001 6.240", "N 2.072 0.413 6.226", "N 0.001 -0.002 8.341", "Ti 2.072 0.413 8.342", "Ti 0.002 -0.002 10.459", "N 2.073 0.412 10.455", "N 0.002 -0.003 12.565", "Ti 2.074 0.411 12.559", "Ti 0.003 -0.004 14.649", "N 2.074 0.410 14.726", "Ti 2.075 0.410 16.849", "N 0.003 -0.004 16.720", "Pd 0.008 -0.009 18.790", "Pd 2.078 0.406 20.555"]}, "with 3 layers": {"neighbours_beneath_from_the_first_layer_up": ["1 N at 2.08 Å, and straight above N at a depth of 2.08 Å", "4 Pd at 2.76 Å, and straight above Ti at a depth of 3.74 Å", "4 Pd at 2.68 Å, and straight above Pd at a depth of 3.43 Å"], "bader_charges_from_the_first_layer_up_e": [-0.16, -0.02, -0.03], "Hirshfeld_moments_from_the_first_layer_up_muB": [0.02, 0.18, 0.27], "top_layer's_d_band_centre_within_-10_to_8_eV_of_the_Fermi_level_eV": -1.57, "work_function_eV": 5.02, "atoms_ang": ["Ti 0.000 0.000 2.000", "N 2.071 0.414 2.000", "N 0.000 0.000 4.112", "Ti 2.071 0.414 4.112", "Ti 0.000 0.000 6.240", "N 2.071 0.414 6.227", "N 0.000 0.000 8.341", "Ti 2.071 0.414 8.344", "Ti 0.000 0.000 10.457", "N 2.071 0.414 10.456", "N 0.000 0.000 12.564", "Ti 2.071 0.414 12.561", "Ti 0.000 0.000 14.649", "N 2.071 0.414 14.728", "Ti 2.072 0.414 16.837", "N 0.001 -0.001 16.724", "Pd 0.001 -0.001 18.800", "Pd 2.072 0.413 20.580", "Pd 4.143 0.827 22.229"]}}, "run_times": ["r²SCAN+rVV10 relaxation of a clean slab (16 atoms): 395 s on 16 vCPUs (Intel Xeon).", "r²SCAN+rVV10 relaxation of whole layers, with the search for lower states, in the DFT code, 8 runs (17 to 19 atoms): 191 to 1,315 s each on 16 vCPUs (AMD EPYC, Intel Xeon).", "r²SCAN+rVV10 relaxation of whole layers from a shifted start, with no symmetry, in the DFT code, 7 runs (17 to 19 atoms): 117 to 626 s each on 16 vCPUs (AMD EPYC, Intel Xeon).", "PBEsol relaxation of a clean slab (16 atoms): 13 s on 16 vCPUs (AMD EPYC).", "PBEsol relaxation of whole layers, with the search for lower states, in the DFT code, 3 runs (17 to 19 atoms): 355 to 609 s each on 16 vCPUs (Intel Xeon).", "PBEsol relaxation of whole layers from a shifted start, with no symmetry, in the DFT code, 3 runs (17 to 19 atoms): 70 to 93 s each on 16 vCPUs (Intel Xeon).", "rev-vdW-DF2 relaxation of a clean slab (16 atoms): 37 s on 16 vCPUs (Intel Xeon).", "rev-vdW-DF2 relaxation of whole layers, with the search for lower states, in the DFT code, 3 runs (17 to 19 atoms): 132 to 546 s each on 16 vCPUs (AMD EPYC, Intel Xeon).", "rev-vdW-DF2 relaxation of whole layers from a shifted start, with no symmetry, in the DFT code, 3 runs (17 to 19 atoms): 79 to 141 s each on 16 vCPUs (AMD EPYC, Intel Xeon).", "RPBE relaxation of a clean slab (16 atoms): 23 s on 16 vCPUs (AMD EPYC).", "RPBE relaxation of whole layers, with the search for lower states, in the DFT code, 3 runs (17 to 19 atoms): 138 to 677 s each on 16 vCPUs (AMD EPYC, Intel Xeon).", "RPBE relaxation of whole layers from a shifted start, with no symmetry, in the DFT code, 3 runs (17 to 19 atoms): 63 to 93 s each on 16 vCPUs (AMD EPYC, Intel Xeon).", "r²SCAN+rVV10 single point of a clean slab, with the search for lower states, in the DFT code (16 atoms): 161 s on 16 vCPUs (AMD EPYC).", "r²SCAN+rVV10 states of a free atom in the DFT code (1 atoms): 108 s on 8 vCPUs (AMD EPYC).", "r²SCAN+rVV10 relaxation of a bulk metal in the DFT code (1 atoms): 13 s on 8 vCPUs (AMD EPYC).", "PBEsol single point of a clean slab, with the search for lower states, in the DFT code (16 atoms): 175 s on 16 vCPUs (Intel Xeon).", "PBEsol states of a free atom in the DFT code (1 atoms): 21 s on 8 vCPUs (AMD EPYC).", "PBEsol relaxation of a bulk metal in the DFT code (1 atoms): 9 s on 8 vCPUs (AMD EPYC).", "rev-vdW-DF2 single point of a clean slab, with the search for lower states, in the DFT code (16 atoms): 163 s on 16 vCPUs (Intel Xeon).", "rev-vdW-DF2 states of a free atom in the DFT code (1 atoms): 38 s on 8 vCPUs (AMD EPYC).", "rev-vdW-DF2 relaxation of a bulk metal in the DFT code (1 atoms): 10 s on 8 vCPUs (AMD EPYC).", "RPBE single point of a clean slab, with the search for lower states, in the DFT code (16 atoms): 134 s on 16 vCPUs (AMD EPYC).", "RPBE states of a free atom in the DFT code (1 atoms): 17 s on 8 vCPUs (AMD EPYC).", "RPBE relaxation of a bulk metal in the DFT code (1 atoms): 14 s on 8 vCPUs (AMD EPYC)."]}